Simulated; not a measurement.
{"formula": "Ca4GeBr4", "space_group": "C2/m", "property": "orbital make-up of the electronic states", "method": {"name": "r²SCAN+rVV10, with Löwdin's projections of the states", "program": "our DFT code", "known_error": "In our tests on 61 crystals, our DFT code and VASP agreed within 0.05 eV on a centre and 1 point on a share nine times in ten, but another choice of orbitals often changes a share by 10 to 60% of itself, and typically moves a centre by 0.1 eV, or by 0.3 for an early metal's d and 0.7 for a metal's p."}, "notes": ["Our DFT code projects the states on free atoms' orbitals, made orthogonal by Löwdin's method, and our own script averages over energy, so counts and shares are approximate.", "A shell's centre is the mean energy of the middle 80% of its filled states, over all its element's atoms, and its marks are the means around their 10% and 90% points. Its count includes its share of the bonds, so a formally empty shell has one too.", "Energies are from the valence-band top, and states are counted down to −17 eV. A shell may have gaps between its marks, so its centre is a mean and needn't be a level. Weight in a distant band can pull a mark far out, and the centre too.", "The shares of the highest filled and the lowest empty state are means over any states that are degenerate with them. Those within 0.3 eV can differ, since a flatter band nearby can outweigh that state.", "The rest of the states lies in shells that aren't named, such as most elements' outer s, or in no orbital, as between the atoms. Most metals' empty p shells aren't projected on, so their neighbours' counts and shares take in part of that weight.", "The empty d shell of Ca is projected on for the shares, and not for the counts.", "The d shell of Ca is wide enough to take in part of the neighbours' states, so its weight in the filled states can be too high.", "These states are calculated without spin–orbit coupling, which would split Br 4p."], "caution": "The crystal's structure or ground state is in some doubt; see the notes after the results.", "values": {"filled_shells": {"Ge 4s": {"electrons_per_atom": 1.7, "centre_eV": -7.54, "lower_mark_eV": -7.9, "upper_mark_eV": -6.3}, "Ge 4p": {"electrons_per_atom": 4.6, "centre_eV": -1.09, "lower_mark_eV": -1.6, "upper_mark_eV": -0.5}, "Br 4p": {"electrons_per_atom": 5.7, "centre_eV": -5.51, "lower_mark_eV": -6.3, "upper_mark_eV": -4.9}}, "shares_within_0.3_eV_of_the_valence_band_top_percent": {"Ge 4p": 56, "Ca 3d": 40, "Br 4p": 1, "the rest": 2}, "shares_within_0.3_eV_of_the_conduction_band_bottom_percent": {"Ca 3d": 89, "Br 4p": 1, "Ge 4p": 1, "the rest": 8}, "shares_of_the_highest_filled_state_percent": {"Ge 4p": 58, "Ca 3d": 40, "Br 4p": 1, "the rest": 1}, "shares_of_the_lowest_empty_state_percent": {"Ca 3d": 89, "Br 4p": 1, "the rest": 10}}, "structure": {"cell": {"a": 14.178, "b": 4.286, "c": 10.214, "beta": 119.25}, "sites": [["Ca", "4i", 0.1865, 0, 0.2835], ["Ca", "4i", 0.4152, 0, 0.0985], ["Ge", "2a", 0, 0, 0], ["Br", "4i", 0.197, 0, 0.7966], ["Br", "4i", 0.3857, 0, 0.5834]], "relaxed_in": "r²SCAN+rVV10", "starting_structure": "a guess, made by putting other elements into another crystal's structure, and relaxing or resizing it with learned potentials"}, "ground_state": {"method": "r²SCAN+rVV10", "program": "our DFT code", "energy_above_hull_meV_per_atom": 0, "magnetic_order": "none"}, "notes_on_the_results": {"notes": ["The remaining notes are on the crystal's structure and ground state.", "At its size, the gap in r²SCAN+rVV10 is typically 20 to 40% too narrow, by our tests, and can be under half the real one."]}, "run_times": {"this_property": ["Our DFT code, r²SCAN+rVV10 single point with density of states, 2 runs (9 atoms, 8×8×8 k-mesh, 14×14×14 k-mesh for the density of states): 37 s to 1.9 min each on 16 vCPUs.", "Of these, the runs added for the analysis of the shells (methods run: r²SCAN+rVV10) used 9.9 vCPU-minutes.", "Of these, the runs added for the analysis of the band edges (methods run: r²SCAN+rVV10) used 31 vCPU-minutes.", "A calculation may also rest on runs that weren't added for it."]}}